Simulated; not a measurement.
{"material": "amorphous Ge₃₉Sb₁₉S₃₅.₃Se₆.₇", "family": "chalcogenide glasses", "design": {"Ge": 39, "As": 0, "Sb": 19, "Si": 0, "Ga": 0, "chalcogens": {"S": 84, "Se": 16}}, "nominal_atomic_percent": {"Ge": 39, "Sb": 19, "S": 35.28, "Se": 6.72}, "method": "One small cell of this glass, which a learned potential quenched from the melt. r²SCAN-D3 in the DFT code relaxed the atoms without spin, in a cell whose volume the potential had set, and HSE06 was run on the result. A gap lies between a cell's highest filled and lowest empty levels at Γ. The gap without tail states leaves about four orbitals per hundred atoms out of each band. The formation energy is from the elements' crystals, with no correction. The quench is many orders of magnitude faster than any real melt's, and the glass has no hydrogen or pores, so a deposited film may be denser or lighter. This composition may crystallise or unmix when it is really melted. In tests r²SCAN-D3 lowered the potential's resting cells by 20 to 75 meV/atom, so the potential's structures are approximate.", "check_against_measurements": "None of these values has been checked against measurements.", "atoms_in_the_cell": {"Ge": 31, "S": 28, "Sb": 14, "Se": 5}, "shows_crystalline_order": false, "formation_energy_ev_per_atom": -0.108, "r2scan_gap_ev": 0.56, "r2scan_gap_without_tail_states_ev": 1.263, "hse06_gap_ev": 0.782, "hse06_gap_without_tail_states_ev": 1.621, "relaxation": {"converged": true, "steps": 11, "energy_change_ev": -1.776, "largest_force_left_ev_per_angstrom": 0.061}, "structure_from_the_learned_potential": {"cubic_cell_side_angstrom": 12.754, "positions_angstrom": {"Ge": [[7.065, 8.399, 4.83], [11.682, 7.252, 11.349], [6.189, 12.35, 0.166], [7.822, 0.929, 5.912], [11.146, 4.255, 4.837], [0.66, 7.035, 9.481], [6.812, 6.873, 2.852], [8.694, 4.457, 5.335], [7.285, 10.517, 1.318], [3.885, 9.939, 7.842], [10.592, 1.202, 3.137], [3.047, 11.095, 11.606], [12.416, 2.231, 8.908], [9.358, 0.79, 0.891], [7.875, 3.906, 7.715], [1.272, 4.808, 12.42], [11.039, 10.56, 1.998], [9.089, 7.389, 12.338], [4.934, 8.315, 6.133], [2.439, 5.574, 10.367], [8.998, 5.619, 2.297], [12.727, 10.729, 9.356], [12.381, 2.809, 6.442], [9.633, 10.261, 7.355], [6.292, 5.72, 8.465], [1.49, 9.068, 8.328], [1.041, 0.124, 8.526], [9.962, 12.744, 6.819], [7.518, 10.633, 3.801], [3.249, 2.388, 10.891], [8.815, 1.906, 10.355]], "S": [[9.347, 11.207, 0.377], [6.73, 1.934, 7.617], [12.318, 12.591, 2.061], [10.451, 1.869, 12.044], [7.19, 1.41, 1.06], [4.869, 9.12, 9.737], [11.729, 0.761, 5.534], [1.984, 12.269, 6.502], [6.426, 12.363, 10.699], [0.386, 8.955, 6.35], [11.983, 6.308, 4.392], [10.485, 0.771, 8.93], [1.674, 3.343, 5.709], [5.618, 5.032, 3.322], [9.406, 3.954, 9.358], [4.754, 6.188, 6.905], [12.253, 5.8, 7.965], [10.652, 9.778, 9.353], [11.85, 5.086, 12.042], [3.446, 8.127, 4.427], [11.563, 3.267, 2.835], [9.887, 7.719, 1.745], [8.484, 5.194, 0.07], [7.453, 10.839, 7.837], [2.581, 3.69, 9.159], [6.37, 12.316, 4.807], [8.177, 2.461, 4.291], [2.524, 0.86, 3.374]], "Sb": [[1.375, 11.519, 3.764], [0.173, 8.791, 0.491], [0.962, 6.551, 6.106], [5.017, 6.131, 10.867], [7.166, 10.054, 10.129], [3.818, 10.012, 2.854], [2.177, 5.943, 1.887], [3.151, 8.334, 0.541], [0.358, 11.317, 11.902], [6.385, 8.122, 0.492], [9.215, 7.703, 6.258], [4.162, 3.861, 1.731], [5.537, 3.529, 11.905], [3.272, 1.441, 5.628]], "Se": [[9.851, 10.951, 4.148], [3.217, 0.208, 9.71], [1.485, 2.418, 12.515], [3.878, 12.547, 0.652], [8.103, 7.292, 8.583]]}}, "structure_relaxed_by_dft": {"cubic_cell_side_angstrom": 12.754, "positions_angstrom": {"Ge": [[6.859, 8.528, 4.941], [11.725, 7.179, 11.447], [6.157, 12.223, 0.228], [7.861, 0.956, 5.699], [11.356, 4.277, 4.772], [0.636, 7.132, 9.471], [6.533, 7.036, 2.948], [8.909, 4.467, 4.919], [7.286, 10.395, 1.351], [3.939, 10.189, 7.819], [10.66, 1.317, 3.07], [3.071, 11.04, 11.635], [12.16, 2.507, 9.021], [9.345, 0.729, 0.822], [7.87, 4.095, 7.374], [1.487, 4.909, 12.314], [11.059, 10.415, 2.085], [9.117, 6.926, 12.668], [4.707, 8.388, 6.17], [2.514, 5.57, 10.142], [8.632, 5.854, 2.688], [0.038, 10.729, 9.483], [12.433, 2.871, 6.488], [9.618, 10.357, 7.395], [6.27, 5.816, 8.198], [1.529, 9.186, 8.259], [0.786, 0.302, 8.89], [9.954, 12.743, 6.65], [7.421, 10.649, 3.822], [3.285, 2.415, 10.86], [8.619, 1.9, 10.044]], "S": [[9.374, 11.1, 0.454], [6.724, 2.122, 7.21], [12.418, 12.485, 2.146], [10.294, 1.751, 11.897], [7.191, 1.222, 1.196], [4.852, 9.071, 9.639], [11.566, 0.888, 5.31], [1.453, 12.411, 6.801], [6.415, 12.307, 10.797], [0.293, 9.025, 6.35], [12.23, 6.282, 4.286], [10.427, 0.78, 8.713], [1.691, 3.277, 5.627], [5.609, 5.031, 3.396], [9.296, 4.008, 9.097], [4.753, 6.146, 6.63], [12.249, 5.894, 7.967], [10.629, 9.997, 9.388], [12.039, 5.019, 12.081], [3.278, 8.167, 4.412], [11.72, 3.27, 2.771], [10.136, 7.395, 1.962], [8.493, 4.794, 0.718], [7.44, 10.985, 7.848], [2.412, 3.553, 9.111], [6.316, 12.408, 4.754], [8.475, 2.373, 4.01], [2.955, 0.533, 3.796]], "Sb": [[1.299, 11.486, 3.873], [0.344, 8.668, 0.585], [1.014, 6.663, 6.164], [5.142, 5.949, 10.689], [7.1, 9.98, 10.048], [3.721, 10.075, 2.878], [2.449, 5.879, 1.83], [3.295, 8.379, 0.595], [0.367, 11.182, 12.055], [6.397, 8.036, 0.429], [9.198, 7.925, 6.192], [4.33, 3.742, 1.672], [5.661, 3.359, 11.726], [3.102, 1.317, 6.126]], "Se": [[9.736, 11.126, 4.096], [3.144, 0.204, 9.813], [1.778, 2.538, 12.702], [3.853, 12.479, 0.738], [8.05, 7.428, 8.484]]}}, "run_times": ["a learned potential's quench at 0.5 K/ps in LAMMPS, 4 melts to a run, 4 runs (400 atoms): 7,958 to 8,165 s each on 4 vCPUs (AMD EPYC).", "a learned potential's quench of 6 small cells in LAMMPS (82 atoms): 284 s on 4 vCPUs (AMD EPYC).", "r²SCAN-D3 relaxation, 6 runs (78 to 83 atoms): 73 to 375 s each on 16 vCPUs (Intel Xeon).", "r²SCAN-D3 single point, 6 runs (78 to 83 atoms): 11 to 33 s each on 16 vCPUs (Intel Xeon).", "HSE06 single point, 6 runs (78 to 83 atoms): 31 to 81 s each on 16 vCPUs (Intel Xeon)."]}